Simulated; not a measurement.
{"material": "Fm-3m Ag(111) on Fm-3m CaF₂(111)", "family": "metals on semiconductors and insulators", "design": {"substrate": "CaF2", "film": "Ag", "fit": 1}, "method": "One abrupt interface between two stoichiometric slabs in vacuum, at 0 K, with the film strained to the substrate. Indices are on the axes of each space group's standard setting. Each crystal was relaxed beforehand in r²SCAN+rVV10 in VASP. The learned potential PET-MAD ranked its faces and endings, and with D3 chose the arrangement, and but for magnetic metals and some other magnets set the film's thinning and inner displacements and each slab's far face, which DFT holds as they are. r²SCAN+rVV10 in our DFT code (PAW, 480 eV, dipole correction) relaxed up to 6 Å on each side of the interface, and the same atoms of each slab alone, for up to three pairs of endings. The values are those of the pair with the highest work of separation less the cost of its two cuts, which is the potential's less what the bare slabs gain in DFT. Band edges are those of the unstrained bulk crystals in HSE06, plus any spin–orbit shift from r²SCAN in VASP, lined up by the atoms' potentials in each slab's middle, and followed to the interface along any field there.", "check_against_measurements": {"summary": "The barriers were compared with published measurements on 249 pairs, whatever face was measured and with a pair's two barriers related by its measured gap, and were 0.45 eV off for electrons and 0.53 for holes (root mean square), with the largest misses on wide gaps. Their differences between two substrates under one metal beat predicting none, though for electrons only narrowly without the gaps of over 5 eV, but those between two metals on one substrate didn't: they were 0.44 eV off against 0.38, though 70% of those measured at 0.2 eV or more had the right sign. The works were compared with those of 62 pairs, mostly from liquid drops on ceramics or glass and then raised by 28% (the median by which the solid metals' calculated surface energies exceed their liquids' measured surface tensions), and were 0.76 J/m² too high on average, most of all on nitrides, SiC and diamond, and their differences were worse than predicting none (1.04 against 0.54 J/m²). The dipole is unchecked. Where two metals' barriers were calculated to differ by 0.65 eV or more, the measured difference was typically a third of that, so a ranking of metals is the calculation's, and may not hold in real contacts. The 25 electron barriers that were calculated at 0.6 eV or less, with 1.5 eV or more for holes, were 0.5 eV too low on average. About a fifth of the library was added after this comparison: most of its magnets, ordered alloys and semimetals, every crystal of over 24 atoms, and those with Pr, Nd or a noble gas. Eleven electron barriers with those metals, seven of them Cr's, were then 0.77 eV off, or 0.43 without Cr on BN, which was 2.2 eV too low. Three more were stopped unfinished.", "properties": {"electron barrier": {"bar": "missed, with an error in a change of substrate of 0.63 eV, against a bar of 0.40 and 1.31 for predicting no change", "least_change_taken_as_resolved": "0.65 eV"}, "hole barrier": {"bar": "missed, with an error in a change of substrate of 0.80 eV, against a bar of 0.40 and 1.71 for predicting no change", "least_change_taken_as_resolved": "0.8 eV"}}, "failed": {"a barrier's change between two metals on one substrate": "an error of 0.44 eV, against a bar of 0.40 and 0.38 for predicting no change", "work of separation": "an error in a change of 1.04 J/m², against a bar of 0.45 and 0.54 for predicting no change"}}, "warnings": ["Nothing tests how far the two crystals would react in time, or whether this interface could be grown. Other faces, endings or oxygen contents can give very different values."], "caution": "Some of these results are doubtful; see the notes after them.", "substrate": {"formula": "CaF2", "space_group": "Fm-3m", "lattice_lengths_A": [5.427, 5.427, 5.427], "face": "(111)", "cells_in_the_ending": 1, "outer_planes_before_relaxing": "F, Ca at 0.8 Å, F at 1.6 Å", "on_the_relaxed_bare_face": "each element's outermost atom lies at a depth of 0.0 Å for F and 0.8 Å for Ca", "hse06_gap_eV": 9.49, "r2scan_rvv10_gap_without_spin_orbit_coupling_eV": 7.94, "spin_orbit_coupling_included": false, "bare_ionisation_energy_eV": 9.65, "bare_electron_affinity_eV": 0.16}, "film": {"formula": "Ag", "space_group": "Fm-3m", "lattice_lengths_A": [4.083, 4.083, 4.083], "face": "(111)", "cells_in_the_ending": 1, "outer_planes_before_relaxing": "Ag, Ag at 2.4 Å", "note": "The lattice lengths are the unstrained crystal's, and the bare levels the strained film's.", "bare_work_function_eV": 4.48}, "fit": "7 cells of Ag(111) on 4 of CaF₂(111), with [3-1-2] along [10-1], in 51.0 Å² and 107 atoms; the film is strained by +0.5% and +0.5% in the plane and −0.2% along its normal", "values": {"electron_barrier_eV": 3.64, "hole_barrier_eV": 5.85, "work_of_separation_J_per_m2": 0.41, "shortest_distance_across_A": 2.69, "interface_dipole_eV": 0.68}, "standard_errors": {}, "definitions": {"electron_barrier_eV": "The substrate's conduction edge less the Fermi level.", "hole_barrier_eV": "The Fermi level less the substrate's valence edge.", "work_of_separation_J_per_m2": "The energy to part the interface into two relaxed slabs, with the film still strained.", "shortest_distance_across_A": "The shortest distance between an atom of the substrate and one of the film.", "interface_dipole_eV": "How far joining raises the film's levels against the substrate's, from where a common vacuum level puts them."}, "search": ["the learned potential PET-MAD, with D3's dispersion, relaxed 32 placings, and has a work of separation of 0.60 J/m² for this one", "CaF₂ ends, before relaxing and in one cell of its face, in F, Ca at 0.8 Å, F at 1.6 Å"], "other_endings": [], "bonding": "shortest distance across 2.69 Å (Ag–F, the film's atom first); contacts within 1.17 times their covalent radii and 0.7 Å of both atoms' shortest: Ag–Ca 5.9 per nm² at 3.47–3.71 Å", "structure": {"cell_A": [[7.675, 0.0, 0.0], [-3.837, 6.647, 0.0], [0.0, 0.0, 43.2]], "symbols": "F Ca F F Ca F F Ca F F Ca F F Ca F F Ca F F Ca F F Ca F F Ca F F Ca F F Ca F F Ca F F Ca F F Ca F F Ca F F Ca F F Ca F F Ca F F Ca F F Ca F F Ca F F Ca F F Ca F F Ca F Ag Ag Ag Ag Ag Ag Ag Ag Ag Ag Ag Ag Ag Ag Ag Ag Ag Ag Ag Ag Ag Ag Ag Ag Ag Ag Ag Ag Ag Ag Ag Ag Ag Ag Ag", "substrate_atoms": 72, "positions_from_the_learned_potential_A": [[0.0, 0.0, 7.01], [1.92, 1.11, 7.82], [0.0, 2.22, 8.61], [1.92, 1.11, 10.15], [-0.0, 2.21, 10.93], [3.84, 6.64, 11.72], [0.0, 2.22, 13.29], [0.0, 0.0, 14.08], [1.92, 1.11, 14.86], [0.0, 0.0, 16.43], [1.92, 1.11, 17.21], [0.0, 2.22, 17.99], [1.92, 1.11, 19.59], [0.0, 2.22, 20.32], [7.67, 0.0, 21.16], [0.01, 2.21, 22.72], [0.0, 0.0, 23.45], [1.94, 1.1, 24.33], [-1.91, 3.33, 7.01], [0.0, 4.43, 7.82], [-1.91, 5.54, 8.61], [0.0, 4.43, 10.15], [-1.92, 5.54, 10.93], [5.76, 3.32, 11.72], [-1.92, 5.54, 13.29], [-1.92, 3.32, 14.08], [0.0, 4.43, 14.86], [-1.92, 3.32, 16.43], [-0.0, 4.43, 17.21], [-1.92, 5.54, 17.99], [0.0, 4.43, 19.59], [-1.92, 5.54, 20.32], [-1.91, 3.32, 21.16], [-1.93, 5.54, 22.72], [-1.92, 3.33, 23.45], [-0.01, 4.43, 24.34], [3.84, 0.0, 7.01], [5.76, 1.11, 7.82], [3.84, 2.22, 8.61], [5.76, 1.11, 10.15], [3.83, 2.21, 10.93], [0.0, 6.64, 11.72], [3.84, 2.22, 13.29], [3.84, -0.0, 14.08], [5.76, 1.11, 14.86], [3.84, -0.0, 16.43], [5.76, 1.11, 17.21], [3.84, 2.22, 17.99], [5.76, 1.11, 19.59], [3.84, 2.22, 20.32], [-0.0, 6.64, 21.16], [3.84, 2.22, 22.71], [-0.0, 6.65, 23.45], [5.75, 1.13, 24.33], [1.92, 3.33, 7.01], [3.84, 4.43, 7.82], [1.92, 5.54, 8.61], [3.84, 4.43, 10.15], [1.92, 5.54, 10.93], [1.92, 3.32, 11.72], [1.92, 5.54, 13.29], [1.92, 3.32, 14.08], [3.84, 4.43, 14.86], [1.92, 3.32, 16.43], [3.84, 4.43, 17.21], [1.92, 5.54, 17.99], [3.84, 4.43, 19.59], [1.92, 5.54, 20.32], [1.92, 3.33, 21.16], [1.92, 5.55, 22.73], [1.92, 3.32, 23.45], [3.83, 4.42, 24.32], [6.22, 0.3, 36.19], [5.67, 1.88, 33.84], [4.57, 0.62, 31.5], [6.2, 0.3, 29.18], [5.67, 1.86, 26.79], [-0.36, 6.0, 36.19], [2.93, 0.93, 33.84], [-2.01, 6.31, 31.5], [-0.37, 6.0, 29.16], [2.91, 0.94, 26.8], [1.83, 4.1, 36.19], [1.29, 5.68, 33.84], [0.19, 4.41, 31.5], [1.84, 4.1, 29.15], [1.28, 5.68, 26.82], [4.57, 5.05, 36.19], [-3.65, 6.63, 33.84], [2.93, 5.36, 31.5], [4.58, 5.03, 29.17], [-3.65, 6.63, 26.9], [-0.91, 3.15, 36.19], [-1.45, 4.73, 33.84], [5.12, 3.46, 31.5], [-0.91, 3.14, 29.15], [-1.45, 4.73, 26.82], [1.28, 1.25, 36.19], [0.74, 2.83, 33.84], [-0.36, 1.56, 31.5], [1.29, 1.26, 29.18], [0.73, 2.83, 26.83], [4.03, 2.2, 36.19], [3.48, 3.78, 33.84], [2.38, 2.51, 31.5], [4.03, 2.2, 29.13], [3.49, 3.79, 26.79]], "relaxed_positions_A": [[0.0, 0.0, 7.01], [1.92, 1.11, 7.82], [0.0, 2.22, 8.61], [1.92, 1.11, 10.15], [-0.0, 2.21, 10.93], [3.84, 6.64, 11.72], [0.0, 2.22, 13.29], [0.0, 0.0, 14.08], [1.92, 1.11, 14.86], [0.0, 0.0, 16.43], [1.92, 1.11, 17.21], [0.0, 2.22, 17.99], [1.92, 1.11, 19.56], [0.0, 2.22, 20.34], [7.67, 0.0, 21.12], [0.0, 2.21, 22.67], [0.0, 0.0, 23.46], [1.93, 1.11, 24.23], [-1.91, 3.33, 7.01], [0.0, 4.43, 7.82], [-1.91, 5.54, 8.61], [0.0, 4.43, 10.15], [-1.92, 5.54, 10.93], [5.76, 3.32, 11.72], [-1.92, 5.54, 13.29], [-1.92, 3.32, 14.08], [0.0, 4.43, 14.86], [-1.92, 3.32, 16.43], [0.0, 4.43, 17.21], [-1.92, 5.54, 17.99], [0.0, 4.43, 19.56], [-1.92, 5.54, 20.34], [-1.92, 3.32, 21.12], [-1.93, 5.54, 22.67], [-1.92, 3.33, 23.45], [-0.0, 4.43, 24.22], [3.84, 0.0, 7.01], [5.76, 1.11, 7.82], [3.84, 2.22, 8.61], [5.76, 1.11, 10.15], [3.83, 2.21, 10.93], [0.0, 6.64, 11.72], [3.84, 2.22, 13.29], [3.84, 0.0, 14.08], [5.76, 1.11, 14.86], [3.84, 0.0, 16.43], [5.76, 1.11, 17.21], [3.84, 2.22, 17.99], [5.76, 1.11, 19.56], [3.84, 2.22, 20.34], [-0.0, 6.64, 21.12], [3.84, 2.22, 22.67], [0.0, 6.65, 23.46], [5.75, 1.12, 24.23], [1.92, 3.33, 7.01], [3.84, 4.43, 7.82], [1.92, 5.54, 8.61], [3.84, 4.43, 10.15], [1.92, 5.54, 10.93], [1.92, 3.32, 11.72], [1.92, 5.54, 13.29], [1.92, 3.32, 14.08], [3.84, 4.43, 14.86], [1.92, 3.32, 16.43], [3.84, 4.43, 17.21], [1.92, 5.54, 17.99], [3.84, 4.43, 19.56], [1.92, 5.54, 20.34], [1.92, 3.33, 21.12], [1.92, 5.54, 22.68], [1.92, 3.32, 23.46], [3.83, 4.42, 24.23], [6.21, 0.29, 36.22], [5.67, 1.87, 33.87], [4.57, 0.61, 31.52], [6.21, 0.3, 29.2], [5.67, 1.87, 26.83], [-0.36, 5.99, 36.22], [2.93, 0.92, 33.87], [-2.01, 6.3, 31.52], [-0.37, 6.0, 29.19], [2.91, 0.94, 26.84], [1.83, 4.09, 36.22], [1.28, 5.67, 33.87], [0.18, 4.41, 31.52], [1.84, 4.1, 29.19], [1.28, 5.68, 26.86], [4.57, 5.04, 36.22], [-3.65, 6.62, 33.87], [2.92, 5.35, 31.52], [4.57, 5.04, 29.2], [-3.65, 6.63, 26.92], [-0.91, 3.14, 36.22], [-1.46, 4.72, 33.87], [5.12, 3.46, 31.52], [-0.92, 3.14, 29.19], [-1.45, 4.73, 26.86], [1.28, 1.24, 36.22], [0.74, 2.82, 33.87], [-0.37, 1.56, 31.52], [1.29, 1.26, 29.21], [0.73, 2.83, 26.87], [4.02, 2.19, 36.22], [3.48, 3.77, 33.87], [2.38, 2.51, 31.52], [4.02, 2.2, 29.17], [3.48, 3.79, 26.82]], "largest_force_eV_per_A": 0.027}, "notes_on_the_results": {"known_limit": "Against measurements of liquid metals on crystals with a gap, this method's works of separation did worse than predicting no change. They are those of ideal, clean faces, and can be many times the measured ones, above all on diamond, SiC and nitrides. Our DFT code often warns that a k-mesh, which is shifted off Γ, lacks the crystal's symmetry. For 107 bulk crystals with that warning, the HSE06 gaps were within 0.1 eV of VASP's. Its effect on the slabs is untested. "}, "run_times": ["structure search with the learned potential PET-MAD and D3 (107 atoms): 133 s on 16 vCPUs (AMD EPYC).", "r²SCAN+rVV10 potentials and edges of a bulk crystal in our DFT code (3 atoms): 9 s on 16 vCPUs (Intel Xeon).", "HSE06 band edges of a bulk crystal in our DFT code (3 atoms): 5 s on 16 vCPUs (Intel Xeon).", "r²SCAN+rVV10 relaxation of a slab in our DFT code, 3 runs (35 to 107 atoms): 26 to 695 s each on 16 vCPUs (AMD EPYC, Intel Xeon).", "r²SCAN+rVV10 single point of a slab in our DFT code, 3 runs (35 to 107 atoms): 66 to 343 s each on 16 vCPUs (AMD EPYC, Intel Xeon)."]}